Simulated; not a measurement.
{"material": "amorphous Si₅₁Mg₂₈Y₂₁ oxynitride with 28% N", "family": "silicate, aluminate and oxynitride glasses", "design": {"Al": 0, "Mg": 28, "Sr": 0, "La": 0, "Y": 21, "Sc": 0, "Ta": 0, "Ti": 0, "nitrogen": 28}, "nominal_atomic_percent": {"Si": 21.1, "Mg": 11.59, "Y": 8.69, "O": 42.21, "N": 16.41}, "method": "One small cell of this glass, which a learned potential quenched from the melt. r²SCAN in the DFT code relaxed the atoms without spin, in a cell whose volume the potential had set, and HSE06 was run on the result. A gap lies between a cell's highest filled and lowest empty levels at Γ, so tail and defect states count. The formation energy is from the elements' crystals and O₂ and N₂ molecules, with no correction. The quench is many orders of magnitude faster than any real melt's, and the glass has no hydrogen or pores, so a deposited film may be denser or lighter. This composition may crystallise, unmix or lose nitrogen when it is really melted.", "check_against_measurements": "None of these values has been checked against measurements.", "atoms_in_the_cell": {"Mg": 10, "N": 13, "O": 33, "Si": 16, "Y": 7}, "shows_crystalline_order": false, "formation_energy_ev_per_atom": -2.546, "r2scan_gap_ev": 3.211, "hse06_gap_ev": 4.1, "relaxation": {"converged": true, "steps": 7, "energy_change_ev": -0.143, "largest_force_left_ev_per_angstrom": 0.024}, "structure_from_the_learned_potential": {"cubic_cell_side_angstrom": 9.937, "positions_angstrom": {"Mg": [[9.804, 5.045, 0.123], [6.601, 9.595, 9.332], [5.099, 6.746, 2.829], [3.858, 4.234, 1.088], [7.854, 6.907, 4.938], [0.507, 5.075, 3.461], [6.485, 9.11, 2.595], [6.694, 4.551, 0.22], [8.225, 4.32, 7.229], [3.021, 2.899, 8.389]], "N": [[1.765, 1.399, 2.291], [7.429, 1.391, 9.814], [0.776, 0.351, 5.698], [2.397, 5.974, 2.551], [1.925, 4.377, 4.745], [5.646, 0.907, 2.024], [8.3, 6.481, 7.032], [7.158, 3.235, 2.082], [2.337, 0.403, 8.194], [6.108, 7.581, 6.035], [1.07, 7.638, 6.611], [1.623, 2.616, 6.801], [4.672, 1.948, 7.609]], "O": [[3.83, 6.875, 8.868], [9.038, 8.53, 4.762], [8.99, 1.724, 3.516], [0.11, 3.708, 1.936], [9.849, 6.816, 2.473], [7.381, 2.506, 6.638], [7.145, 6.992, 3.062], [4.698, 9.503, 8.97], [4.283, 5.952, 4.501], [6.418, 0.203, 4.902], [0.285, 4.935, 6.833], [3.952, 3.817, 3.004], [4.165, 9.424, 6.346], [0.49, 6.539, 8.93], [2.909, 4.774, 7.382], [3.809, 1.165, 4.139], [5.077, 8.15, 1.235], [8.858, 3.633, 9.037], [7.651, 9.179, 7.654], [5.286, 3.719, 5.678], [1.719, 8.438, 1.262], [2.138, 3.438, 0.256], [4.838, 8.536, 3.777], [6.397, 7.335, 8.911], [8.202, 8.641, 1.464], [5.248, 3.087, 0.348], [8.149, 5.894, 0.769], [6.193, 4.394, 7.94], [1.496, 8.419, 3.802], [9.536, 1.231, 7.925], [5.19, 5.737, 0.86], [8.714, 4.423, 4.043], [0.066, 1.616, 0.435]], "Si": [[1.141, 1.084, 7.219], [5.06, 7.12, 9.891], [0.675, 8.631, 5.309], [0.038, 6.522, 7.337], [6.353, 2.067, 1.035], [8.845, 2.003, 9.23], [1.189, 2.54, 1.238], [8.278, 7.041, 1.869], [5.326, 8.948, 5.299], [1.713, 4.222, 6.427], [1.524, 7.378, 2.487], [4.039, 0.395, 7.748], [8.577, 3.228, 2.944], [5.846, 2.988, 7.058], [3.163, 5.038, 3.777], [7.132, 7.658, 7.42]], "Y": [[8.313, 0.583, 5.969], [4.735, 5.727, 6.666], [5.527, 2.374, 3.874], [2.089, 8.129, 8.822], [9.844, 0.07, 2.238], [1.963, 1.981, 4.492], [3.665, 9.928, 2.272]]}}, "structure_relaxed_by_dft": {"cubic_cell_side_angstrom": 9.937, "positions_angstrom": {"Mg": [[9.813, 5.033, 0.128], [6.518, 9.601, 9.322], [5.127, 6.755, 2.824], [3.852, 4.222, 1.11], [7.83, 6.9, 4.951], [0.509, 5.054, 3.44], [6.526, 9.148, 2.684], [6.697, 4.55, 0.24], [8.215, 4.32, 7.253], [3.044, 2.912, 8.378]], "N": [[1.779, 1.407, 2.309], [7.362, 1.412, 9.724], [0.769, 0.377, 5.665], [2.408, 5.973, 2.548], [1.924, 4.402, 4.753], [5.674, 0.907, 2.0], [8.298, 6.493, 7.052], [7.157, 3.261, 1.995], [2.318, 0.403, 8.158], [6.102, 7.556, 6.043], [1.059, 7.655, 6.62], [1.627, 2.635, 6.794], [4.682, 1.932, 7.591]], "O": [[3.86, 6.822, 8.888], [9.038, 8.529, 4.767], [8.909, 1.743, 3.499], [0.117, 3.696, 1.926], [9.854, 6.811, 2.511], [7.378, 2.528, 6.594], [7.157, 6.996, 3.076], [4.603, 9.47, 8.966], [4.294, 5.945, 4.487], [6.45, 0.154, 4.87], [0.262, 4.951, 6.831], [3.909, 3.785, 3.022], [4.188, 9.423, 6.343], [0.517, 6.528, 8.939], [2.894, 4.791, 7.372], [3.874, 1.128, 4.127], [5.082, 8.141, 1.233], [8.872, 3.62, 9.047], [7.59, 9.192, 7.637], [5.287, 3.729, 5.68], [1.718, 8.434, 1.262], [2.133, 3.412, 0.252], [4.833, 8.517, 3.781], [6.404, 7.355, 8.941], [8.231, 8.668, 1.532], [5.196, 3.066, 0.327], [8.166, 5.919, 0.784], [6.199, 4.376, 7.951], [1.489, 8.445, 3.795], [9.535, 1.223, 7.923], [5.207, 5.718, 0.896], [8.699, 4.432, 3.996], [0.033, 1.594, 0.465]], "Si": [[1.131, 1.105, 7.192], [5.073, 7.091, 9.918], [0.673, 8.65, 5.313], [0.04, 6.532, 7.359], [6.337, 2.074, 0.99], [8.825, 1.982, 9.236], [1.188, 2.516, 1.233], [8.293, 7.064, 1.89], [5.331, 8.927, 5.299], [1.691, 4.243, 6.431], [1.529, 7.378, 2.487], [4.017, 0.402, 7.733], [8.556, 3.25, 2.889], [5.845, 2.984, 7.051], [3.168, 5.034, 3.783], [7.114, 7.657, 7.432]], "Y": [[8.302, 0.598, 5.984], [4.732, 5.699, 6.651], [5.574, 2.353, 3.861], [2.157, 8.141, 8.811], [9.879, 0.084, 2.362], [2.068, 2.03, 4.497], [3.701, 9.927, 2.262]]}}, "run_times": ["a learned potential's quench at 7 K/ps in LAMMPS, 4 melts to a run, 4 runs (399 to 403 atoms): 4,473 to 4,712 s each on 4 vCPUs (AMD EPYC).", "a learned potential's quench of 6 small cells in LAMMPS (80 atoms): 290 s on 4 vCPUs (AMD EPYC).", "r²SCAN relaxation, 6 runs (79 to 80 atoms): 28 to 66 s each on 16 vCPUs (Intel Xeon).", "r²SCAN single point, 6 runs (79 to 80 atoms): 10 to 11 s each on 16 vCPUs (Intel Xeon).", "HSE06 single point, 6 runs (79 to 80 atoms): 19 to 40 s each on 16 vCPUs (Intel Xeon)."]}